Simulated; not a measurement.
{"property": "segregation of a dopant, solute or vacancy to a planar fault", "host": "CdSe", "host_structure": "wurtzite", "fault": "I2 stacking fault on (0 0 0 1)", "guest": "Hg on a site of Cd, neutral", "series": ["Guests on sites of Cd at the I2 stacking fault on (0 0 0 1) in wurtzite CdSe"], "definition": "A segregation energy is that of the cell with the guest at a site, less that with it at the reference, 13.7 Å from the fault's middle. A negative one means that the fault binds the guest. The record is for this charge alone, which needn't be the stable one.", "method": "r²SCAN in VASP 6.6.1, with plane waves and PAW, in a fixed periodic cell of 192 sites, in which the faults lie 28 Å apart and the guest 15.1 Å from its images. The learned potential PET-MAD, which knows no charge, relaxed 20 starts, with the guest or its neighbours pushed off each site. r²SCAN relaxed every atom, from each ideal site, shaken and without symmetry. It took the PAW files Se, Cd and Hg, and our own optimiser moved the atoms. Any Bader charges are critic2's, on VASP's grid, and any moments are within the PAW spheres. The plane waves had a cutoff of 350 eV, with Gaussian smearing of 0.01 eV, and energies are taken to zero width. The k-mesh was 2×2×1, shifted off Γ. Each final structure was run with and without spin, unless it had closed shells and a gap of over 0.4 eV, and the lower state kept. HSE06 and PBEsol repeated the main sites as single points on r²SCAN's structures, at 350 and 350 eV. The structures were scaled by 0.992 for PBEsol, which brings the pure host to that functional's own volume. HSE06 began from r²SCAN's spin, at the one k-point (¼, ¼, ¼) and with a coarser grid for the orbitals, and its energies add r²SCAN's change from those to its own mesh and grid. There is no spin–orbit coupling, and no vibration or temperature. Neighbours are listed out to 3.24 Å, or to 1.22 times the nearest one's distance if that is more. The clean fault's and the perfect crystal's values are from smaller cells, with their own meshes and cutoffs.", "known_errors": "No segregation energy has been checked against a measurement. Wider or longer cells moved ten guests' energies by 0.003 eV (3%) on average, and at most by 0.019. A search with about three times the starts, and harder shakes, changed one of 32 cases drawn at random by over 0.01 eV: an interstitial H, by 0.08. None of those guests had a lone pair. Any checks and tests that are quoted were made in another program, our DFT code, on like cells. On 33 cases in semiconductors, the two programs' segregation energies differed on average by 0.005 eV (2%) in r²SCAN and 0.004 (2%) in HSE06, and at most by 0.04 of 1.5 eV.", "segregation_energy_on_the_site_nearest_the_fault's_middle_eV": {"r2SCAN": -0.009, "HSE06": -0.009, "PBEsol": -0.009}, "agreement": "Every method is within 0.01 of zero.", "sites": [{"height_ang": 0.44, "segregation_energy_eV": {"r2SCAN": -0.009, "HSE06": -0.009, "PBEsol": -0.009}, "r2SCAN": {"without_the_guest": {"stacking": "cubic", "neighbours_ang": "4 Se at 2.660"}, "neighbours_ang": "3 Se at 2.680, 1 Se at 2.689", "move_off_the_site_ang": 0.01, "bader_charge_e": 0.4, "gap_on_a_mesh_that_misses_the_band_edges_eV": 1.74}}, {"height_ang": -3.11, "segregation_energy_eV": {"r2SCAN": -0.003, "HSE06": -0.004, "PBEsol": -0.003}, "r2SCAN": {"without_the_guest": {"stacking": "cubic", "neighbours_ang": "3 Se at 2.658, 1 Se at 2.663"}, "neighbours_ang": "3 Se at 2.679, 1 Se at 2.686", "move_off_the_site_ang": 0.0, "bader_charge_e": 0.4, "gap_on_a_mesh_that_misses_the_band_edges_eV": 1.74}}, {"height_ang": 3.98, "segregation_energy_eV": {"r2SCAN": -0.007}, "r2SCAN": {"without_the_guest": {"stacking": "hexagonal", "neighbours_ang": "4 Se at 2.662"}, "neighbours_ang": "3 Se at 2.681, 1 Se at 2.689", "move_off_the_site_ang": 0.01, "bader_charge_e": 0.4, "gap_on_a_mesh_that_misses_the_band_edges_eV": 1.74}}, {"height_ang": 11.07, "segregation_energy_eV": {"r2SCAN": 0.0}, "r2SCAN": {"without_the_guest": {"stacking": "hexagonal", "neighbours_ang": "4 Se at 2.661"}, "neighbours_ang": "3 Se at 2.679, 1 Se at 2.690", "move_off_the_site_ang": 0.01, "bader_charge_e": 0.4, "gap_on_a_mesh_that_misses_the_band_edges_eV": 1.75}}, {"height_ang": -13.74, "role": "the reference", "stands_at_eV": 0.0, "r2SCAN": {"without_the_guest": {"stacking": "hexagonal", "neighbours_ang": "4 Se at 2.661"}, "neighbours_ang": "1 Se at 2.677, 3 Se at 2.684", "move_off_the_site_ang": 0.02, "bader_charge_e": 0.4, "gap_on_a_mesh_that_misses_the_band_edges_eV": 1.75}}], "change_in_the_fault's_energy_for_each_percent_of_those_sites_mJ_per_m2": {"about": "It's an estimate for dilute guests spread at random, with no segregation. One part sums the energies on the 3 atomic planes of Cd nearest the fault, and is uncertain by about 0.1, from the reference alone. The other is from the fault's own stress, as each per cent changes the lattice by +0.008%, taken as alike along all axes.", "r2SCAN": -0.2, "its_parts": {"from_the_sites": -0.2, "from_the_lattice": 0.0}}, "relaxation_volume_at_the_reference_from_the_cell's_pressure_r2SCAN_ang3": 1.4, "clean_fault_r2SCAN": {"energy_mJ_per_m2": 1.7, "expansion_along_the_normal_ang": 0.0, "volume_for_each_site_ang3": 29.0}, "perfect_crystal_r2SCAN": {"space_group": "P6_3mc (186)", "unstrained_cell_to_which_the_indices_refer": {"a_ang": 4.347, "b_ang": 4.347, "c_ang": 7.089, "alpha": 90.0, "beta": 90.0, "gamma": 120.0}, "bulk_modulus_at_fixed_shape_and_sites_GPa": 52, "unstrained_gap_on_its_own_denser_mesh_eV": 1.08}, "structures_r2SCAN": {"about": "The atoms are those nearest the guest, in Å from it, with z along the fault's normal.", "cell_ang": [[13.04, -7.529, 0.0], [0.0, 15.057, 0.0], [-2.173, -1.255, 28.355]], "at_a_height_of_0.44_ang": ["Hg 0.000 0.000 0.000", "Se 2.191 -1.265 -0.882", "Se -2.192 -1.266 -0.883", "Se 0.001 2.531 -0.882", "Se 0.000 0.000 2.689", "Cd 2.171 -1.254 -3.544", "Cd -2.177 -1.254 -3.544", "Cd -0.003 2.512 -3.544", "Cd -4.350 0.003 0.010", "Cd -2.172 -3.770 0.010", "Cd 2.173 -3.770 0.011", "Cd -2.177 3.767 0.010", "Cd 2.179 3.768 0.010", "Cd 4.352 0.003 0.009", "Cd -2.176 1.257 3.555", "Cd 0.000 -2.513 3.554", "Cd 2.176 1.257 3.554"], "at_the_reference": ["Hg 0.000 0.000 0.000", "Se 0.005 -0.001 2.677", "Se -2.185 1.264 -0.907", "Se 0.005 -2.526 -0.908", "Se 2.190 1.260 -0.907", "Cd -2.176 1.258 3.536", "Cd 0.007 -2.520 3.534", "Cd 2.188 1.258 3.534", "Cd -2.170 -3.766 -0.017", "Cd -4.346 -0.002 -0.016", "Cd -2.168 3.769 -0.016", "Cd 2.178 3.764 -0.018", "Cd 2.181 -3.765 -0.018", "Cd 4.353 -0.001 -0.017", "Cd -2.164 1.251 -3.571", "Cd 0.006 -2.509 -3.573", "Cd 2.178 1.253 -3.571", "Se 0.007 -0.002 -4.452"]}, "run_times": ["r²SCAN relaxation of the perfect crystal, in VASP (4 atoms): 225 s on 16 vCPUs (AMD EPYC).", "r²SCAN relaxation of a fault, with single points of it and of the perfect crystal, in VASP (16 atoms): 248 s on 32 vCPUs (AMD EPYC).", "a search of a guest's sites and forms on the learned potential PET-MAD (192 atoms): 121 s on 16 vCPUs (AMD EPYC).", "r²SCAN runs of the wide cell without a guest, in VASP, 2 runs (192 atoms): 1,894 to 6,526 s each on 32 vCPUs (AMD EPYC).", "r²SCAN relaxation and single point of a guest at one site, in VASP, 5 runs (192 atoms): 2,962 to 6,672 s each on 32 vCPUs (AMD EPYC).", "HSE06 single points on r²SCAN's structures, in VASP, 3 runs (192 atoms): 7,995 to 8,385 s each on 32 vCPUs (AMD EPYC).", "PBEsol search for the perfect crystal's volume, in VASP (4 atoms): 29 s on 16 vCPUs (Intel Xeon).", "PBEsol single points on r²SCAN's structures, in VASP, 3 runs (192 atoms): 736 to 1,010 s each on 32 vCPUs (AMD EPYC)."]}